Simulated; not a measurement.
{"material": "P-6m2 TaN(10-11) on Pnma SnS(100)", "family": "metals on semiconductors and insulators", "design": {"substrate": "SnS", "film": "TaN P-6m2", "fit": 1}, "method": "One abrupt interface between two stoichiometric slabs in vacuum, at 0 K, with the film strained to the substrate. Indices are on the axes of each space group's standard setting. Each crystal was relaxed beforehand in r²SCAN+rVV10 in VASP. The learned potential PET-MAD ranked its faces and endings, and with D3 chose the arrangement, and but for magnetic metals and some other magnets set the film's thinning and inner displacements and each slab's far face, which DFT holds as they are. r²SCAN+rVV10 in our DFT code (PAW, 480 eV, dipole correction) relaxed up to 6 Å on each side of the interface, and the same atoms of each slab alone, for up to three pairs of endings. The values are those of the pair with the highest work of separation less the cost of its two cuts, which is the potential's less what the bare slabs gain in DFT. Band edges are those of the unstrained bulk crystals in HSE06, plus any spin–orbit shift from r²SCAN in VASP, lined up by the atoms' potentials in each slab's middle, and followed to the interface along any field there.", "check_against_measurements": {"summary": "The barriers were compared with published measurements on 249 pairs, whatever face was measured and with a pair's two barriers related by its measured gap, and were 0.45 eV off for electrons and 0.53 for holes (root mean square), with the largest misses on wide gaps. Their differences between two substrates under one metal beat predicting none, though for electrons only narrowly without the gaps of over 5 eV, but those between two metals on one substrate didn't: they were 0.44 eV off against 0.38, though 70% of those measured at 0.2 eV or more had the right sign. The works were compared with those of 62 pairs, mostly from liquid drops on ceramics or glass and then raised by 28% (the median by which the solid metals' calculated surface energies exceed their liquids' measured surface tensions), and were 0.76 J/m² too high on average, most of all on nitrides, SiC and diamond, and their differences were worse than predicting none (1.04 against 0.54 J/m²). The dipole is unchecked. Where two metals' barriers were calculated to differ by 0.65 eV or more, the measured difference was typically a third of that, so a ranking of metals is the calculation's, and may not hold in real contacts. The 25 electron barriers that were calculated at 0.6 eV or less, with 1.5 eV or more for holes, were 0.5 eV too low on average. About a fifth of the library was added after this comparison: most of its magnets, ordered alloys and semimetals, every crystal of over 24 atoms, and those with Pr, Nd or a noble gas. Eleven electron barriers with those metals, seven of them Cr's, were then 0.77 eV off, or 0.43 without Cr on BN, which was 2.2 eV too low. Three more were stopped unfinished.", "properties": {"electron barrier": {"bar": "missed, with an error in a change of substrate of 0.63 eV, against a bar of 0.40 and 1.31 for predicting no change", "least_change_taken_as_resolved": "0.65 eV"}, "hole barrier": {"bar": "missed, with an error in a change of substrate of 0.80 eV, against a bar of 0.40 and 1.71 for predicting no change", "least_change_taken_as_resolved": "0.8 eV"}}, "failed": {"a barrier's change between two metals on one substrate": "an error of 0.44 eV, against a bar of 0.40 and 0.38 for predicting no change", "work of separation": "an error in a change of 1.04 J/m², against a bar of 0.45 and 0.54 for predicting no change"}}, "known_limit": "Against measurements of liquid metals on crystals with a gap, this method's works of separation did worse than predicting no change. They are those of ideal, clean faces, and can be many times the measured ones, above all on diamond, SiC and nitrides.", "warnings": ["Nothing tests how far the two crystals would react in time, or whether this interface could be grown. Other faces, endings or oxygen contents can give very different values."], "caution": "Some of these results are doubtful; see the notes after them.", "substrate": {"formula": "SnS", "space_group": "Pnma", "lattice_lengths_A": [11.164, 3.962, 4.426], "face": "(100)", "cells_in_the_ending": 1, "outer_planes_before_relaxing": "Sn, S at 0.3 Å, S at 2.6 Å, Sn at 2.9 Å", "on_the_relaxed_bare_face": "each element's outermost atom lies at a depth of 0.0 Å for Sn and 0.4 Å for S", "hse06_gap_eV": 1.23, "r2scan_rvv10_gap_without_spin_orbit_coupling_eV": 1.05, "spin_orbit_coupling_included": true, "bare_ionisation_energy_eV": 4.74, "bare_electron_affinity_eV": 3.51}, "film": {"formula": "TaN", "space_group": "P-6m2", "lattice_lengths_A": [2.931, 2.931, 2.881], "face": "(10-11)", "cells_in_the_ending": 1, "outer_planes_before_relaxing": "Ta, N at 0.3 Å, Ta at 1.9 Å, N at 2.2 Å", "on_the_relaxed_bare_face": "each element's outermost atom lies at a depth of 0.0 Å for Ta and 0.3 Å for N", "note": "The lattice lengths are the unstrained crystal's, and the bare levels the strained film's.", "bare_work_function_eV": 4.13}, "fit": "3 cells of TaN(10-11) on 2 of SnS(100), with [01-1-1] along [011], in 35.1 Å² and 74 atoms; the film is strained by +3.2% and +0.7% in the plane and −0.8% along its normal", "values": {"electron_barrier_eV": -0.1, "hole_barrier_eV": 1.33, "work_of_separation_J_per_m2": 2.37, "shortest_distance_across_A": 2.44, "interface_dipole_eV": 0.73}, "standard_errors": {"electron_barrier_eV": 0.2, "hole_barrier_eV": 0.2, "interface_dipole_eV": 0.2}, "definitions": {"electron_barrier_eV": "The substrate's conduction edge less the Fermi level.", "hole_barrier_eV": "The Fermi level less the substrate's valence edge.", "work_of_separation_J_per_m2": "The energy to part the interface into two relaxed slabs, with the film still strained.", "shortest_distance_across_A": "The shortest distance between an atom of the substrate and one of the film.", "interface_dipole_eV": "How far joining raises the film's levels against the substrate's, from where a common vacuum level puts them.", "standard_errors": "Rough allowances for tied endings, a field in a slab, charge in r²SCAN's bands or a semimetal's gap on the k-mesh. They aren't statistical, and leave out the method's own error."}, "search": ["the learned potential PET-MAD, with D3's dispersion, relaxed 32 placings, and has a work of separation of 2.51 J/m² for this one", "SnS ends, before relaxing and in one cell of its face, in Sn, S at 0.3 Å, S at 2.6 Å, Sn at 2.9 Å", "TaN ends, before relaxing and in one cell of its face, in Ta, N at 0.3 Å, Ta at 1.9 Å, N at 2.2 Å"], "other_endings": [], "bonding": "shortest distance across 2.44 Å (Ta–S, the film's atom first); contacts within 1.17 times their covalent radii and 0.7 Å of both atoms' shortest: Ta–S 11.4 per nm² at 2.44–2.65 Å, Ta–Sn 14.3 per nm² at 2.80–3.31 Å", "structure": {"cell_A": [[3.962, 4.426, 0.0], [-3.962, 4.426, 0.0], [0.0, 0.0, 48.0]], "symbols": "Sn S S Sn Sn S S Sn Sn S S Sn Sn S S Sn Sn S S Sn Sn S S Sn Sn S S Sn Sn S S Sn N Ta N Ta N Ta N Ta N Ta N Ta N Ta N Ta N Ta N Ta N Ta N Ta N Ta N Ta N Ta N Ta N Ta N Ta N Ta N Ta N Ta", "substrate_atoms": 32, "positions_from_the_learned_potential_A": [[2.97, 3.97, 7.35], [0.99, 2.23, 7.71], [2.96, 4.43, 9.91], [0.98, 1.74, 10.26], [-0.99, 7.2, 12.96], [-2.97, 4.5, 13.3], [-0.99, 6.71, 15.55], [-2.97, 4.98, 15.89], [2.97, 3.87, 18.54], [0.99, 2.14, 18.89], [2.97, 4.36, 21.13], [0.99, 1.66, 21.48], [-1.01, 7.47, 23.73], [-3.0, 4.68, 24.21], [-1.55, 6.5, 27.17], [0.35, 0.44, 26.9], [-1.0, 3.97, 7.35], [0.99, 6.66, 7.71], [-1.0, 4.43, 9.91], [0.98, 6.16, 10.26], [-0.99, 2.77, 12.96], [0.99, 4.5, 13.3], [-0.99, 2.28, 15.55], [0.99, 4.98, 15.89], [-0.99, 3.87, 18.54], [0.99, 6.57, 18.89], [-0.99, 4.36, 21.13], [0.99, 6.08, 21.48], [-0.98, 3.1, 23.95], [1.09, 4.72, 24.53], [-1.58, 3.17, 27.17], [1.05, 4.83, 27.22], [-2.14, 6.32, 40.65], [0.34, 3.37, 40.4], [-0.28, 1.89, 38.86], [-1.97, 6.32, 38.55], [1.46, 3.37, 36.95], [-0.21, 1.89, 36.66], [-0.74, 3.36, 35.1], [1.53, 3.36, 34.78], [1.01, 1.89, 33.22], [-0.68, 3.36, 32.9], [2.78, 3.35, 31.35], [1.08, 1.88, 31.0], [0.57, 3.36, 29.52], [-1.13, 4.83, 29.08], [-2.14, 3.37, 40.65], [0.34, 0.42, 40.4], [-0.28, 7.79, 38.86], [-1.97, 3.37, 38.55], [-2.51, 4.84, 36.95], [-0.21, 7.79, 36.66], [3.22, 4.84, 35.1], [-2.43, 4.84, 34.78], [-2.95, 3.36, 33.22], [3.29, 4.84, 32.9], [-1.2, 4.83, 31.32], [-2.88, 3.36, 31.0], [-3.4, 4.84, 29.52], [-1.14, 1.86, 29.16], [1.82, 4.84, 40.65], [0.34, 6.32, 40.4], [-0.28, 4.84, 38.86], [2.0, 4.84, 38.55], [1.46, 6.32, 36.95], [-0.21, 4.84, 36.66], [-0.74, 6.32, 35.1], [1.53, 6.32, 34.78], [1.01, 4.84, 33.22], [-0.68, 6.31, 32.9], [-1.19, 1.89, 31.35], [1.07, 4.83, 30.99], [0.57, 6.31, 29.52], [2.82, 3.38, 29.16]], "relaxed_positions_A": [[2.97, 3.97, 7.35], [0.99, 2.23, 7.71], [2.96, 4.43, 9.91], [0.98, 1.74, 10.26], [-0.99, 7.2, 12.96], [-2.97, 4.5, 13.3], [-0.99, 6.71, 15.55], [-2.97, 4.98, 15.89], [2.97, 3.87, 18.54], [0.99, 2.14, 18.89], [2.97, 4.36, 21.13], [0.99, 1.66, 21.48], [-0.95, 7.42, 23.82], [-2.86, 4.52, 24.14], [-1.54, 6.59, 27.06], [0.34, 0.55, 26.82], [-1.0, 3.97, 7.35], [0.99, 6.66, 7.71], [-1.0, 4.43, 9.91], [0.98, 6.16, 10.26], [-0.99, 2.77, 12.96], [0.99, 4.5, 13.3], [-0.99, 2.28, 15.55], [0.99, 4.98, 15.89], [-0.99, 3.87, 18.54], [0.99, 6.57, 18.89], [-0.99, 4.36, 21.13], [0.99, 6.08, 21.48], [-0.9, 2.9, 24.37], [1.14, 4.73, 24.66], [-1.66, 3.16, 27.11], [1.01, 4.8, 27.26], [-2.15, 6.33, 40.62], [0.33, 3.38, 40.37], [-0.29, 1.9, 38.82], [-1.98, 6.33, 38.52], [1.45, 3.38, 36.92], [-0.22, 1.9, 36.63], [-0.75, 3.38, 35.06], [1.52, 3.38, 34.74], [0.99, 1.9, 33.17], [-0.7, 3.38, 32.86], [2.74, 3.37, 31.29], [1.04, 1.9, 30.96], [0.53, 3.38, 29.48], [-1.17, 4.86, 29.03], [-2.15, 3.38, 40.62], [0.33, 0.43, 40.37], [-0.29, 7.8, 38.82], [-1.98, 3.38, 38.52], [-2.52, 4.85, 36.92], [-0.22, 7.8, 36.63], [3.21, 4.85, 35.06], [-2.44, 4.85, 34.74], [-2.98, 3.38, 33.17], [3.26, 4.85, 32.87], [-1.23, 4.85, 31.26], [-2.92, 3.38, 30.97], [-3.45, 4.86, 29.46], [-1.19, 1.88, 29.13], [1.81, 4.85, 40.62], [0.33, 6.33, 40.37], [-0.29, 4.85, 38.82], [1.98, 4.86, 38.52], [1.45, 6.33, 36.92], [-0.22, 4.85, 36.63], [-0.75, 6.33, 35.06], [1.52, 6.33, 34.74], [0.99, 4.85, 33.18], [-0.7, 6.33, 32.86], [-1.23, 1.91, 31.3], [1.03, 4.85, 30.98], [0.53, 6.32, 29.49], [2.78, 3.4, 29.13]], "largest_force_eV_per_A": 0.038}, "notes_on_the_results": {"warnings": ["The Fermi level has reached r²SCAN's own conduction band, whose carriers hold it back, so the barriers are less sure. The edges are read just behind the relaxed atoms.", "A negative barrier's size isn't reliable, since the edges were corrected after the charge had settled, and the k-mesh misses the band's extremum. It means that there is little or no barrier, and that the other is about the gap."]}, "run_times": ["structure search with the learned potential PET-MAD and D3 (74 atoms): 103 s on 16 vCPUs (Intel Xeon).", "r²SCAN+rVV10 potentials and edges of a bulk crystal in our DFT code (8 atoms): 8 s on 16 vCPUs (Intel Xeon).", "HSE06 band edges of a bulk crystal in our DFT code (8 atoms): 20 s on 16 vCPUs (Intel Xeon).", "r²SCAN+rVV10 relaxation of a slab in our DFT code, 3 runs (32 to 74 atoms): 59 to 277 s each on 16 vCPUs (Intel Xeon).", "r²SCAN+rVV10 single point of a slab in our DFT code, 3 runs (32 to 74 atoms): 40 to 217 s each on 16 vCPUs (Intel Xeon)."]}